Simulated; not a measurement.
{"reaction": "Mo(C6H6)(CO)2 + N2O → MoO(C6H6)(CO)2 + N2", "what": "Oxidation in the gas: N2O gives its O to the metal.", "abbreviations": {"C6H6": "benzene, C6H6"}, "about": "One reaction of two uncharged molecules in the gas. The first is a precursor for atomic layer or chemical vapour deposition, a fragment of one or the product of its earlier exchanges, and the other a co-reactant, etchant, by-product or radical that it may meet. Such reactions run where doses overlap, and are only analogues of those on a surface. The reaction was listed by rule, so the same pair may react faster in another way, and its molecules may never have been made. Each is taken as a monomer, though some, such as BH3 and many of Al's, dimerise. Formulas show which atoms are joined, and no multiple bonds.", "method": {"program": "PySCF 2.15.1, in Gaussian basis sets with density fitting. Elements beyond Kr have scalar-relativistic core potentials, and lighter ones no relativity.", "search": "The learned potential OrbMol-v2 searched each molecule's shapes, conformers and spins. It sought the path from random guesses with the bonds half made, and by drawing the free molecules together, and followed each saddle down on both sides. Isomers of one complex are taken to interconvert freely.", "structures": "The lowest few forms of each molecule and the lowest path's saddles were relaxed in ωB97X-D3(BJ), in def2-TZVP with def2-SVP on C and H. So were that path's intermediates, and the reactants' complex and the deepest one where the potential binds them by over 34 kJ/mol, in one whole spin. That functional also gave the harmonic vibrations (by finite differences), the dipoles, the Mayer bond orders and the Hirshfeld charges, whose free atoms are spherical, spin-restricted Hartree–Fock ones.", "energies": "Single points on those structures in def2-TZVPD, with no counterpoise correction. ωB97M-V is the main method, and each molecule has the spin that is lowest in it. Open shells are unrestricted, and so is a singlet saddle, pair's complex or molecule with a partly filled d shell, where ωB97X-D3(BJ) finds that lower. Those states were tested for stability only in that functional, from which the others start. The d⁰ molecules of Cr, Ru and Os were tested too, unless a doubt says otherwise, but are taken as open shells only where all four functionals prefer that by 8 kJ/mol or more, since exact exchange favours it. Other singlet molecules are restricted and untested. r²SCAN has no exact exchange, and usually puts barriers too low. Spin–orbit coupling is left out, but for the levels of free O, OH and halogen atoms, which are from separate first-order PBE0 runs in our DFT code.", "thermal_terms": "Ideal gases at 1 bar, of rigid rotors with unscaled harmonic vibrations, each in one conformer. The entropy of modes under about 100 cm⁻¹ is damped by Grimme's formula. All the methods share these terms."}, "known_errors": ["Against measurements on small molecules, ωB97M-V missed three of our five marks. Its reaction enthalpies are off by 7 kJ/mol on average (8%) in 27 cases with no transition metal, which passed, and by 20 (24%) in 14 with one, which missed. Its 16 rates of abstraction are off threefold on average, which passed. Its 12 other rates are off twentyfold, and their changes between like cases by 106%, which missed. The worst are its only two of transition metals: Ti(NMe2)4 with NH3 is ten million times too slow, for no known reason, and Fe(CO)4 with H2, which changes spin, 20,000 times too fast. Its 20 activation energies are off by 7 kJ/mol (42%), which missed. In that order CCSD(T), which lacks that Ti case, is off by 6%, 16%, elevenfold, eightfold and 21%. Four more cases have no calculated rate. Nearly all the rates are of silanes and germanes, and none is of Mo, W, Ru, Rh or Ir, nor of an exchange between centres, a silylation, an addition to an oxo or a transfer of O.", "In 47 random cases with a rate, most of them small, a separate search from other random starts gave one over ten times higher in 1 (2%), by 300,000 times, and over ten times lower in 2.", "DFT refines only the potential's lowest saddle for a stage, unless that fails. "], "molecules": {"Mo(C6H6)(CO)2": {"spin": "singlet", "charges_e": ["Mo +0.32"], "dipole_D": 3.94, "symmetry_number": 1}, "N2O": {"spin": "singlet", "reacting_bonds": ["N–O 1.18 Å, order 1.74"], "charges_e": ["N +0.22"], "dipole_D": 0.16, "symmetry_number": 1}, "MoO(C6H6)(CO)2": {"spin": "singlet", "reacting_bonds": ["Mo–O 1.66 Å, order 2.05"], "charges_e": ["Mo +0.49"], "dipole_D": 2.88, "symmetry_number": 1}, "N2": {"spin": "singlet", "dipole_D": 0.0, "symmetry_number": 2}}, "reaction_enthalpy_at_298_K_kJ_mol": {"ωB97M-V": -265.7, "PW6B95-D3(BJ)": -224.9, "PBE0-D3(BJ)": -217.6, "r²SCAN-D4": -236.8, "range": "48.1 kJ/mol, 20% of their mean size", "signs": "agree"}, "of_which_zero_point_kJ_mol": -11.1, "reaction_entropy_at_298_K_J_mol_K": 19.4, "ωB97M-V_reaction_free_energy_at_1_bar_kJ_mol": {"100 °C": -272.7, "200 °C": -274.5, "300 °C": -276.4, "400 °C": -278.3}, "doubts": ["N2O's saddles are easily missed. In 49 such reactions of carbonyls, half as many tries again raised three rates (6%) by two to six powers of ten, so a far faster path may exist."], "run_times": ["search over shapes, conformers and spins, with the learned potential OrbMol-v2, 4 runs (2 to 18 atoms): 12 to 126 s each on 4 vCPUs (AMD EPYC, Intel Xeon).", "ωB97X-D3(BJ) relaxations and vibrations, and single points in four functionals, in PySCF (17 atoms): 4,476 s on 8 vCPUs (AMD EPYC).", "ωB97X-D3(BJ) relaxations and vibrations, and single points in four functionals, in PySCF, 2 runs (2 to 3 atoms): 9 to 39 s each on 4 vCPUs (AMD EPYC).", "ωB97X-D3(BJ) relaxations and vibrations, and single points in four functionals, in PySCF (18 atoms): 5,218 s on 16 vCPUs (AMD EPYC).", "search for a reaction's path, with the learned potential OrbMol-v2, 3 runs (20 atoms): 1,424 to 1,877 s each on 16 vCPUs (AMD EPYC).", "ωB97X-D3(BJ) saddle search and vibrations, and single points in four functionals, in PySCF (20 atoms): 7,174 s on 16 vCPUs (AMD EPYC).", "ωB97X-D3(BJ) relaxation of a complex, its vibrations, and single points in four functionals, in PySCF (20 atoms): 3,134 s on 16 vCPUs (Intel Xeon)."]}